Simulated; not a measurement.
{"subject": "The ideal tensile strength of the Σ5 (210)[001] symmetric tilt boundary of Al (fcc), with Pb in place of Al", "series": ["Tensile strength of the Σ5 (210)[001] symmetric tilt boundary of Al (fcc) with guests, at 5.6 atoms per nm²", "Tensile strength of grain boundaries of Al (fcc) with Pb"], "method": "Plane-wave PAW DFT in VASP 6.6.1 (our patched build, which its runs name), at 0 K, without vibrations or spin–orbit coupling. A periodic bicrystal is stretched along its boundaries' normal, with its width held at the bulk's and no shear strain, and its atoms are relaxed at each step. The strength is the highest normal stress on that path. r²SCAN, PBEsol and RPBE each have a path of their own, on their own lattice and with their own random shaking. The cell is too small for a crack or a dislocation to start locally, so this is an ideal strength, far above a real one. The cell has 32 sites, is 4.0 Å across at its narrowest, and has two equivalent boundaries about 15 Å apart. Their starting form was proposed by a search on potentials, relaxed by DFT in our DFT code, and scaled to VASP's lattice. Strains count from that clean cell's height. Each boundary has one Pb atom for every 0.18 nm², started at the site that was lowest for it in a wider cell, though another may be lower at this coverage. Whether so much would gather there isn't tested. A large guest's path starts compressed, and that of a small one on a site may start stretched. The clean boundary is pulled in the same cell, which may be wider than its smallest repeat, and so weaker. The steps are of 3% strain, until the stress has fallen by a fifth, or for three steps after its highest. A bicrystal goes on past such a fall while it has slid more than it has opened, and for up to six steps after its highest while its stress is rising again. Two more, of 1.5% and 0.75%, then start from the highest point so far, and from any earlier peak that it fell a fifth from. Each step's start is shaken by 0.02 Å, and relaxed without symmetry, by an optimiser of ours, to 0.008 eV/Å, or until its stress is 30% under the highest. So a stress that is marked as not fully relaxed shows only where we stopped, and might have fallen to nothing. No test for saddles follows, and the highest point usually lies slightly past an instability. The datasets are Al and Pb_d, the cutoff is 450 eV, and the Gaussian smearing is 0.15 eV. The bicrystal's mesh is 12×10×2. Stresses are corrected for the basis's own (Pulay) stress, which was found from the bulk's energies, and is +0.0 GPa in r²SCAN. The k-points that are listed for the lattice's runs are counted before the crystal's symmetry reduced them. The paths have no spin.", "known_errors": "In our tests, other shaking and a finer k-mesh changed 15 strengths of six boundaries by a median 2%, but one by over 10% (Cu with Bi), and moved Cu's stresses before the peak by up to 9% of its strength, and Al's by about 5%. Merely rerunning an Ir boundary that rearranges changed its strength by up to 12%. Doubling the cell's narrow side lowered the strength of Mo's Σ5 (310) by 11%, and made the Σ3 (111) of Mo and W give way sooner too, but didn't change that of NiAl's Σ5 (310). A second code, our DFT code, with the unstretched cell's height and shear relaxed, gave seven r²SCAN strengths from 5% lower to 0.5% higher. ", "lab_check": "This sort passed its lab check, of the sign of a guest's effect in metals, but with no margin. By the median of two or three boundaries, r²SCAN had the right sign for 36 of 37 pairs of guest and metal that mechanical tests find embrittled, and for 4 of 6 that they find strengthened. Three of those six changes are within 2% of zero, and it wrongly has Th weaken Ir by about 30%. Two more pairs had too few values. Most of the measurements are loose, and the strengths' sizes are unchecked.", "the_clean_boundary": {"strain_percent_and_stress_GPa": {"r²SCAN": [[0.0], [6.0], [9.0, 8.4], [12.0, 9.5], [15.0, 10.3], [16.5, 10.7], [17.25, 10.8], [18.0, 6.5, "not fully relaxed"]], "PBEsol": [[0.0], [6.0], [9.0, 7.4], [12.0, 8.3], [15.0, 9.1], [18.0, 9.8], [21.0, 10.2], [24.0, 10.8], [27.0, 11.0], [27.75, 7.6, "not fully relaxed"], [28.5, 7.4, "not fully relaxed"], [30.0, 7.4, "not fully relaxed"]], "RPBE": [[0.0], [6.0], [9.0, 6.7], [12.0, 7.5], [15.0, 8.2], [18.0, 8.8], [21.0, 9.1], [22.5, 9.4], [23.25, 9.5], [24.0, 6.2, "not fully relaxed"]]}, "strength_GPa": {"r²SCAN": 10.8, "PBEsol": 11.0, "RPBE": 9.5}, "r²SCAN_at_the_highest_stress": {"mean_sideways_stress_GPa": 7.5, "shear_stress_on_the_plane_GPa": 0.0}, "r²SCAN_structures": {"most_stretched_bond": {"atoms": "Al–Al", "length_A": {"at_0_percent": 3.04, "at_the_highest_stress": 3.71}, "its_nearer_atom_from_a_boundary_A": 0.0}, "roomiest_hole": {"at_0_percent": {"radius_to_the_nearest_nucleus_A": 2.3, "that_atom's_first_distance_from_a_boundary_A": 0}, "at_the_highest_stress": {"radius_to_the_nearest_nucleus_A": 2.5, "that_atom's_first_distance_from_a_boundary_A": 1}, "at_18_percent_not_fully_relaxed": {"radius_to_the_nearest_nucleus_A": 3.2, "that_atom's_first_distance_from_a_boundary_A": 0}}, "largest_sideways_slip_between_neighbours_A": {"at_the_highest_stress": 0.2, "at_18_percent_not_fully_relaxed": 0.5}}}, "the_boundary_with_Pb": {"strain_percent_and_stress_GPa": {"r²SCAN": [[0.0, -6.6], [-2.6], [6.0, 0.6], [9.0], [12.0, 3.4], [15.0, 4.5], [16.5, 5.0], [17.25, 5.2], [18.0, 3.7], [21.0, 2.8, "not fully relaxed"]], "PBEsol": [[0.0, -5.1], [-1.7], [6.0, 1.4], [9.0, 3.7], [12.0], [15.0, 5.8], [18.0, 6.4], [18.75, 4.3, "not fully relaxed"], [19.5, 4.5, "not fully relaxed"], [21.0, 4.4, "not fully relaxed"], [24.0, 4.3, "not fully relaxed"], [27.0, 4.3, "not fully relaxed"]], "RPBE": [[0.0, -5.3], [-2.2], [6.0, 0.4], [9.0, 2.3], [12.0, 3.3], [15.0, 4.1], [16.5, 4.4], [17.25, 2.9, "not fully relaxed"], [18.0, 2.5, "not fully relaxed"], [21.0, 2.9, "not fully relaxed"], [24.0, 1.7, "not fully relaxed"]]}, "strength_GPa": {"r²SCAN": 5.2, "PBEsol": 6.4, "RPBE": 4.4}, "r²SCAN_at_the_highest_stress": {"mean_sideways_stress_GPa": 2.9, "shear_stress_on_the_plane_GPa": 0.0}, "r²SCAN_structures": {"most_stretched_bond": {"atoms": "Al–Al", "length_A": {"at_0_percent": 2.76, "at_the_highest_stress": 4.49}, "its_nearer_atom_from_a_boundary_A": 1.4}, "roomiest_hole": {"at_0_percent": {"radius_to_the_nearest_nucleus_A": 2.5, "that_atom's_first_distance_from_a_boundary_A": 2}, "at_the_highest_stress": {"radius_to_the_nearest_nucleus_A": 2.6, "that_atom's_first_distance_from_a_boundary_A": 0}, "at_21_percent_not_fully_relaxed": {"radius_to_the_nearest_nucleus_A": 3.4, "that_atom's_first_distance_from_a_boundary_A": 0}}, "largest_sideways_slip_between_neighbours_A": {"at_the_highest_stress": 0.6, "at_21_percent_not_fully_relaxed": 2.7}}}, "result": {"strength_GPa": {"r²SCAN": 5.2, "PBEsol": 6.4, "RPBE": 4.4}, "change_from_the_clean_boundary_percent": {"r²SCAN": -51.6, "PBEsol": -41.3, "RPBE": -53.6}, "agreement": "The methods span 31% of the highest strength. In r²SCAN, PBEsol and RPBE it's weaker than the clean boundary."}, "structure": {"about": "The bicrystal at its highest stress, relaxed in r²SCAN, in Cartesian Å. Its boundaries began near 0.5 and 0.0 of its height.", "cell": [[3.989, 0.0, 0.0], [-1.994, 4.459, 0.0], [0.0, 0.0, 34.613]], "atoms": ["Al 1.99 3.63 2.23", "Al -0.01 1.79 3.04", "Al 1.99 0.01 4.03", "Al 1.99 2.68 4.93", "Al 0.00 0.93 5.87", "Al 0.00 3.59 6.78", "Al 1.99 1.81 7.70", "Al 0.00 0.01 8.64", "Al 0.00 2.67 9.58", "Al 1.99 0.88 10.50", "Al 1.99 3.55 11.42", "Al 0.00 1.80 12.36", "Al 0.00 4.47 13.26", "Al 1.99 2.69 14.25", "Al -0.01 0.85 15.06", "Al 0.00 0.83 19.55", "Al 2.00 2.67 20.35", "Al 0.00 4.46 21.34", "Al 0.00 1.79 22.24", "Al 2.00 3.54 23.19", "Al 2.00 0.88 24.10", "Al 0.01 2.67 25.02", "Al 0.00 0.01 25.96", "Al 2.00 1.81 26.90", "Al 0.00 3.60 27.82", "Al 0.00 0.93 28.73", "Al 2.00 2.69 29.68", "Al 2.00 0.02 30.58", "Al 0.00 1.80 31.57", "Al 2.00 3.64 32.37", "Pb 0.02 2.87 17.32", "Pb 1.99 1.59 34.59"]}, "run_times": ["r²SCAN stresses of the perfect crystal, for its lattice, in VASP (1 atoms): 55 s on 16 vCPUs (AMD EPYC).", "PBEsol stresses of the perfect crystal, for its lattice, in VASP (1 atoms): 21 s on 16 vCPUs (AMD EPYC).", "RPBE stresses of the perfect crystal, for its lattice, in VASP (1 atoms): 25 s on 16 vCPUs (Intel Xeon).", "r²SCAN relaxation in VASP, 19 runs (32 atoms): 599 to 7,077 s each on 32 vCPUs (AMD EPYC, Intel Xeon).", "PBEsol relaxation in VASP, 25 runs (32 atoms): 300 to 2,606 s each on 32 vCPUs (AMD EPYC, Intel Xeon).", "RPBE relaxation in VASP, 22 runs (32 atoms): 335 to 2,531 s each on 32 vCPUs (AMD EPYC, Intel Xeon)."]}